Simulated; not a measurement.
{"material": "Fddd TiSi₂(001) on R-3m BaSiF₆(11-20)", "family": "metals on semiconductors and insulators", "design": {"substrate": "BaSiF6", "film": "TiSi2", "fit": 1}, "method": "One abrupt interface between two stoichiometric slabs in vacuum, at 0 K, with the film strained to the substrate. Indices are on the axes of each space group's standard setting. Each crystal was relaxed beforehand in r²SCAN+rVV10 in VASP. The learned potential PET-MAD ranked its faces and endings, and with D3 chose the arrangement, and but for magnetic metals and some other magnets set the film's thinning and inner displacements and each slab's far face, which DFT holds as they are. r²SCAN+rVV10 in our DFT code (PAW, 480 eV, dipole correction) relaxed up to 6 Å on each side of the interface, and the same atoms of each slab alone, for up to three pairs of endings. The values are those of the pair with the highest work of separation less the cost of its two cuts, which is the potential's less what the bare slabs gain in DFT. Band edges are those of the unstrained bulk crystals in HSE06, plus any spin–orbit shift from r²SCAN in VASP, lined up by the atoms' potentials in each slab's middle, and followed to the interface along any field there.", "check_against_measurements": {"summary": "The barriers were compared with published measurements on 249 pairs, whatever face was measured and with a pair's two barriers related by its measured gap, and were 0.45 eV off for electrons and 0.53 for holes (root mean square), with the largest misses on wide gaps. Their differences between two substrates under one metal beat predicting none, though for electrons only narrowly without the gaps of over 5 eV, but those between two metals on one substrate didn't: they were 0.44 eV off against 0.38, though 70% of those measured at 0.2 eV or more had the right sign. The works were compared with those of 62 pairs, mostly from liquid drops on ceramics or glass and then raised by 28% (the median by which the solid metals' calculated surface energies exceed their liquids' measured surface tensions), and were 0.76 J/m² too high on average, most of all on nitrides, SiC and diamond, and their differences were worse than predicting none (1.04 against 0.54 J/m²). The dipole is unchecked. Where two metals' barriers were calculated to differ by 0.65 eV or more, the measured difference was typically a third of that, so a ranking of metals is the calculation's, and may not hold in real contacts. The 25 electron barriers that were calculated at 0.6 eV or less, with 1.5 eV or more for holes, were 0.5 eV too low on average. About a fifth of the library was added after this comparison: most of its magnets, ordered alloys and semimetals, every crystal of over 24 atoms, and those with Pr, Nd or a noble gas. Eleven electron barriers with those metals, seven of them Cr's, were then 0.77 eV off, or 0.43 without Cr on BN, which was 2.2 eV too low. Three more were stopped unfinished.", "properties": {"electron barrier": {"bar": "missed, with an error in a change of substrate of 0.63 eV, against a bar of 0.40 and 1.31 for predicting no change", "least_change_taken_as_resolved": "0.65 eV"}, "hole barrier": {"bar": "missed, with an error in a change of substrate of 0.80 eV, against a bar of 0.40 and 1.71 for predicting no change", "least_change_taken_as_resolved": "0.8 eV"}}, "failed": {"a barrier's change between two metals on one substrate": "an error of 0.44 eV, against a bar of 0.40 and 0.38 for predicting no change", "work of separation": "an error in a change of 1.04 J/m², against a bar of 0.45 and 0.54 for predicting no change"}}, "known_limit": "Against measurements of liquid metals on crystals with a gap, this method's works of separation did worse than predicting no change. They are those of ideal, clean faces, and can be many times the measured ones, above all on diamond, SiC and nitrides.", "warnings": ["Nothing tests how far the two crystals would react in time, or whether this interface could be grown. Other faces, endings or oxygen contents can give very different values."], "substrate": {"formula": "BaSiF6", "space_group": "R-3m", "lattice_lengths_A": [7.131, 7.131, 6.939], "face": "(11-20)", "cells_in_the_ending": 1, "outer_planes_before_relaxing": "F₂, BaSiF₂ at 1.2 Å, F₂ at 2.4 Å", "on_the_relaxed_bare_face": "each element's outermost atom lies at a depth of 0.0 Å for F, 1.1 Å for Si and 1.3 Å for Ba", "hse06_gap_eV": 10.32, "r2scan_rvv10_gap_without_spin_orbit_coupling_eV": 8.84, "spin_orbit_coupling_included": true, "bare_ionisation_energy_eV": 10.49, "bare_electron_affinity_eV": 0.18}, "film": {"formula": "TiSi2", "space_group": "Fddd", "lattice_lengths_A": [4.777, 8.226, 8.508], "face": "(001)", "cells_in_the_ending": 1, "outer_planes_before_relaxing": "TiSi₂, TiSi₂ at 2.1 Å", "on_the_relaxed_bare_face": "each element's outermost atom lies at a depth of 0.0 Å for Ti and 0.1 Å for Si", "note": "The lattice lengths are the unstrained crystal's, and the bare levels the strained film's.", "bare_work_function_eV": 3.79}, "fit": "3 cells of TiSi₂(001) on 2 of BaSiF₆(11-20), with [100] along [1-10-1], in 57.1 Å² and 150 atoms; the film is strained by −0.3% and −2.8% in the plane and +0.9% along its normal", "values": {"electron_barrier_eV": 3.14, "hole_barrier_eV": 7.17, "work_of_separation_J_per_m2": 0.52, "shortest_distance_across_A": 2.19, "interface_dipole_eV": 0.47}, "standard_errors": {}, "definitions": {"electron_barrier_eV": "The substrate's conduction edge less the Fermi level.", "hole_barrier_eV": "The Fermi level less the substrate's valence edge.", "work_of_separation_J_per_m2": "The energy to part the interface into two relaxed slabs, with the film still strained.", "shortest_distance_across_A": "The shortest distance between an atom of the substrate and one of the film.", "interface_dipole_eV": "How far joining raises the film's levels against the substrate's, from where a common vacuum level puts them."}, "search": ["the learned potential PET-MAD, with D3's dispersion, relaxed 32 placings, and has a work of separation of 0.81 J/m² for this one", "BaSiF₆ ends, before relaxing and in one cell of its face, in F₂, BaSiF₂ at 1.2 Å, F₂ at 2.4 Å", "TiSi₂ ends, before relaxing and in one cell of its face, in TiSi₂, TiSi₂ at 2.1 Å"], "other_endings": [], "bonding": "shortest distance across 2.19 Å (Ti–F, the film's atom first); contacts within 1.17 times their covalent radii and 0.7 Å of both atoms' shortest: Ti–F 3.5 per nm² at 2.19 Å, Ti–Ba 1.8 per nm² at 3.88 Å", "structure": {"cell_A": [[4.722, 0.0, 0.0], [2.074, 12.099, 0.0], [0.0, 0.0, 48.0]], "symbols": "F F Ba Si F F F F F F Ba Si F F F F F F Ba Si F F F F F F Ba Si F F F F F F Ba Si F F F F F F Ba Si F F F F F F Ba Si F F F F F F Ba Si F F F F F F Ba Si F F F F F F Ba Si F F F F F F Ba Si F F F F F F Ba Si F F F F Ti Si Si Ti Si Si Ti Si Si Ti Si Si Ti Si Si Ti Si Si Ti Si Si Ti Si Si Ti Si Si Ti Si Si Ti Si Si Ti Si Si Ti Si Si Ti Si Si Ti Si Si Ti Si Si Ti Si Si Ti Si Si", "substrate_atoms": 96, "positions_from_the_learned_potential_A": [[3.41, 0.62, 7.25], [4.71, 5.42, 7.25], [4.06, 3.02, 8.53], [1.04, 6.05, 8.38], [1.83, 4.52, 8.4], [1.57, 1.52, 8.41], [4.72, 5.48, 9.62], [3.42, 0.57, 9.61], [2.78, 3.56, 10.87], [0.62, 2.49, 10.87], [3.4, 6.05, 12.01], [1.7, 3.02, 12.07], [2.4, 1.49, 12.06], [1.0, 4.56, 12.06], [0.61, 2.49, 13.25], [2.79, 3.56, 13.25], [3.45, 0.54, 14.44], [4.67, 5.51, 14.44], [4.06, 3.02, 15.63], [5.76, 6.05, 15.63], [1.74, 4.51, 15.63], [1.66, 1.54, 15.63], [4.67, 5.51, 16.81], [3.45, 0.54, 16.81], [2.79, 3.56, 18.0], [0.61, 2.49, 18.0], [3.4, 6.05, 19.19], [1.7, 3.02, 19.19], [2.41, 1.48, 19.19], [0.99, 4.57, 19.19], [0.61, 2.49, 20.38], [2.79, 3.56, 20.38], [3.45, 0.54, 21.57], [4.67, 5.51, 21.57], [4.07, 3.0, 22.68], [1.04, 6.05, 22.72], [1.76, 4.53, 22.75], [1.66, 1.54, 22.79], [4.7, 5.48, 23.95], [3.45, 0.53, 23.96], [2.59, 3.57, 25.04], [0.48, 2.5, 25.47], [6.79, 12.1, 26.38], [1.78, 3.03, 26.41], [2.45, 1.48, 26.31], [1.02, 4.55, 26.59], [0.95, 2.42, 27.83], [3.04, 3.59, 27.34], [2.08, 6.67, 7.25], [3.38, 11.47, 7.25], [2.74, 9.07, 8.53], [4.44, 12.1, 8.38], [5.23, 10.57, 8.4], [4.97, 7.57, 8.41], [3.39, 11.53, 9.62], [2.09, 6.62, 9.61], [6.18, 9.61, 10.87], [4.01, 8.54, 10.87], [2.08, 12.1, 12.01], [5.1, 9.07, 12.07], [5.8, 7.54, 12.06], [4.4, 10.61, 12.06], [4.01, 8.54, 13.25], [6.18, 9.61, 13.25], [2.12, 6.58, 14.44], [3.35, 11.56, 14.44], [2.74, 9.07, 15.63], [4.44, 12.1, 15.63], [5.14, 10.56, 15.63], [5.05, 7.59, 15.63], [3.35, 11.56, 16.81], [2.12, 6.58, 16.81], [6.18, 9.61, 18.0], [4.01, 8.54, 18.0], [6.8, 12.1, 19.19], [5.1, 9.07, 19.19], [5.8, 7.53, 19.19], [4.39, 10.62, 19.19], [4.01, 8.54, 20.38], [6.18, 9.61, 20.38], [2.12, 6.58, 21.57], [3.35, 11.56, 21.57], [2.73, 9.1, 22.68], [2.36, 0.0, 22.76], [5.14, 10.56, 22.8], [5.04, 7.57, 22.75], [3.34, 11.57, 23.96], [2.1, 6.62, 23.95], [6.31, 9.6, 25.47], [4.2, 8.52, 25.04], [3.4, 6.05, 26.14], [5.01, 9.06, 26.41], [5.77, 7.55, 26.6], [4.33, 10.62, 26.31], [3.75, 8.5, 27.34], [5.84, 9.68, 27.83], [2.16, 8.06, 40.75], [4.58, 6.75, 40.68], [4.45, 9.36, 40.67], [3.39, 6.04, 38.55], [5.74, 7.36, 38.57], [3.3, 8.76, 38.57], [4.52, 8.06, 36.45], [4.45, 10.79, 36.43], [4.59, 5.33, 36.43], [3.29, 10.08, 34.29], [3.36, 7.36, 34.33], [5.69, 8.78, 34.33], [2.18, 8.07, 32.22], [4.54, 6.75, 32.23], [4.55, 9.41, 32.18], [5.71, 10.03, 29.92], [5.67, 7.31, 30.13], [3.44, 8.77, 30.15], [4.42, 12.09, 40.75], [2.13, 10.79, 40.68], [4.64, 1.3, 40.67], [5.65, 10.08, 38.55], [3.28, 11.39, 38.57], [3.49, 0.7, 38.57], [6.79, 12.09, 36.45], [4.64, 2.72, 36.43], [2.13, 9.36, 36.43], [3.48, 2.01, 34.29], [5.63, 11.38, 34.31], [1.14, 0.72, 34.31], [4.42, 12.1, 32.19], [2.1, 10.8, 32.13], [4.68, 1.3, 32.13], [1.06, 2.06, 29.91], [3.3, 11.4, 30.0], [3.47, 0.69, 30.0], [4.61, 4.03, 40.75], [2.32, 2.72, 40.68], [2.19, 5.33, 40.67], [1.12, 2.01, 38.55], [3.47, 3.32, 38.57], [1.04, 4.73, 38.57], [2.25, 4.03, 36.45], [2.19, 6.76, 36.43], [2.32, 1.3, 36.43], [5.75, 6.05, 34.33], [1.09, 3.31, 34.33], [3.41, 4.74, 34.33], [4.59, 4.02, 32.23], [2.22, 2.69, 32.18], [2.23, 5.34, 32.23], [3.38, 6.05, 30.12], [3.34, 3.33, 30.15], [1.09, 4.78, 30.13]], "relaxed_positions_A": [[3.41, 0.62, 7.25], [4.71, 5.42, 7.25], [4.06, 3.02, 8.53], [1.04, 6.05, 8.38], [1.83, 4.52, 8.4], [1.57, 1.52, 8.41], [4.72, 5.48, 9.62], [3.42, 0.57, 9.61], [2.78, 3.56, 10.87], [0.62, 2.49, 10.87], [3.4, 6.05, 12.01], [1.7, 3.02, 12.07], [2.4, 1.49, 12.06], [1.0, 4.56, 12.06], [0.61, 2.49, 13.25], [2.79, 3.56, 13.25], [3.45, 0.54, 14.44], [4.67, 5.51, 14.44], [4.06, 3.02, 15.63], [5.76, 6.05, 15.63], [1.74, 4.51, 15.63], [1.66, 1.54, 15.63], [4.67, 5.51, 16.81], [3.45, 0.54, 16.81], [2.79, 3.56, 18.0], [0.61, 2.49, 18.0], [3.4, 6.05, 19.19], [1.7, 3.02, 19.19], [2.41, 1.48, 19.19], [0.99, 4.57, 19.19], [0.61, 2.49, 20.38], [2.79, 3.56, 20.38], [3.45, 0.54, 21.57], [4.67, 5.51, 21.57], [4.08, 3.01, 22.76], [1.04, 6.05, 22.74], [1.75, 4.53, 22.71], [1.67, 1.54, 22.76], [4.69, 5.51, 23.95], [3.47, 0.51, 23.93], [2.58, 3.54, 24.96], [0.47, 2.47, 25.37], [6.79, 12.1, 26.46], [1.76, 3.0, 26.33], [2.43, 1.45, 26.21], [1.01, 4.52, 26.49], [0.93, 2.4, 27.73], [3.03, 3.54, 27.26], [2.08, 6.67, 7.25], [3.38, 11.47, 7.25], [2.74, 9.07, 8.53], [4.44, 12.1, 8.38], [5.23, 10.57, 8.4], [4.97, 7.57, 8.41], [3.39, 11.53, 9.62], [2.09, 6.62, 9.61], [6.18, 9.61, 10.87], [4.01, 8.54, 10.87], [2.08, 12.1, 12.01], [5.1, 9.07, 12.07], [5.8, 7.54, 12.06], [4.4, 10.61, 12.06], [4.01, 8.54, 13.25], [6.18, 9.61, 13.25], [2.12, 6.58, 14.44], [3.35, 11.56, 14.44], [2.74, 9.07, 15.63], [4.44, 12.1, 15.63], [5.14, 10.56, 15.63], [5.05, 7.59, 15.63], [3.35, 11.56, 16.81], [2.12, 6.58, 16.81], [6.18, 9.61, 18.0], [4.01, 8.54, 18.0], [6.8, 12.1, 19.19], [5.1, 9.07, 19.19], [5.8, 7.53, 19.19], [4.39, 10.62, 19.19], [4.01, 8.54, 20.38], [6.18, 9.61, 20.38], [2.12, 6.58, 21.57], [3.35, 11.56, 21.57], [2.72, 9.09, 22.76], [2.36, -0.0, 22.76], [5.13, 10.55, 22.78], [5.04, 7.57, 22.72], [3.33, 11.58, 23.93], [2.11, 6.59, 23.95], [6.33, 9.63, 25.37], [4.2, 8.56, 24.97], [3.4, 6.05, 26.29], [5.04, 9.09, 26.33], [5.78, 7.57, 26.49], [4.36, 10.64, 26.22], [3.77, 8.56, 27.25], [5.86, 9.7, 27.74], [2.16, 8.07, 40.79], [4.58, 6.76, 40.71], [4.46, 9.37, 40.71], [3.39, 6.05, 38.58], [5.74, 7.36, 38.6], [3.31, 8.77, 38.6], [4.52, 8.07, 36.48], [4.46, 10.79, 36.46], [4.59, 5.34, 36.47], [3.3, 10.09, 34.31], [3.37, 7.36, 34.36], [5.69, 8.77, 34.36], [2.19, 8.07, 32.23], [4.57, 6.76, 32.25], [4.56, 9.41, 32.2], [5.72, 10.03, 29.89], [5.72, 7.27, 30.07], [3.45, 8.74, 30.15], [4.43, 12.1, 40.79], [2.13, 10.79, 40.71], [4.65, 1.3, 40.71], [5.66, 10.08, 38.58], [3.28, 11.39, 38.6], [3.5, 0.7, 38.6], [6.79, 12.1, 36.48], [4.65, 2.73, 36.46], [2.13, 9.37, 36.47], [3.48, 2.01, 34.31], [5.64, 11.39, 34.34], [1.15, 0.71, 34.34], [4.43, 12.1, 32.2], [2.11, 10.81, 32.14], [4.67, 1.29, 32.14], [1.06, 2.06, 29.89], [3.35, 11.39, 29.98], [3.44, 0.71, 29.98], [4.62, 4.03, 40.79], [2.32, 2.73, 40.71], [2.19, 5.33, 40.71], [1.12, 2.02, 38.58], [3.47, 3.33, 38.6], [1.04, 4.74, 38.6], [2.26, 4.03, 36.48], [2.19, 6.76, 36.46], [2.32, 1.3, 36.47], [5.75, 6.05, 34.35], [1.09, 3.32, 34.36], [3.41, 4.74, 34.36], [4.59, 4.03, 32.23], [2.22, 2.69, 32.2], [2.2, 5.33, 32.25], [3.38, 6.05, 30.16], [3.34, 3.36, 30.15], [1.04, 4.82, 30.07]], "largest_force_eV_per_A": 0.147}, "run_times": ["structure search with the learned potential PET-MAD and D3 (150 atoms): 505 s on 16 vCPUs (AMD EPYC).", "r²SCAN+rVV10 potentials and edges of a bulk crystal in our DFT code (8 atoms): 7 s on 16 vCPUs (Intel Xeon).", "HSE06 band edges of a bulk crystal in our DFT code (8 atoms): 8 s on 16 vCPUs (AMD EPYC).", "r²SCAN+rVV10 relaxation of a slab in our DFT code, 3 runs (54 to 150 atoms): 42 to 676 s each on 16 vCPUs (AMD EPYC).", "r²SCAN+rVV10 single point of a slab in our DFT code (150 atoms): 189 s on 60 vCPUs (Intel Xeon).", "r²SCAN+rVV10 single point of a slab in our DFT code, 2 runs (54 to 96 atoms): 39 to 137 s each on 16 vCPUs (AMD EPYC)."]}